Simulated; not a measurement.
{"reaction": "Sn(CH3)2I2 + HI → Sn(CH3)I3 + CH4", "what": "Protolysis in the gas: the I of HI takes the place of CH3 on Sn, and that leaves with its H.", "about": "One reaction of two uncharged molecules in the gas. The first is a precursor for atomic layer or chemical vapour deposition, a fragment of one or the product of its earlier exchanges, and the other a co-reactant, etchant, by-product or radical that it may meet. Such reactions run where doses overlap, and are only analogues of those on a surface. The reaction was listed by rule, so the same pair may react faster in another way, and its molecules may never have been made. Each is taken as a monomer, though some, such as BH3 and many of Al's, dimerise. Formulas show which atoms are joined, and no multiple bonds.", "method": {"program": "PySCF 2.15.1, in Gaussian basis sets with density fitting. Elements beyond Kr have scalar-relativistic core potentials, and lighter ones no relativity.", "search": "The learned potential OrbMol-v2 searched each molecule's shapes, conformers and spins. It sought the path from random guesses with the bonds half made, and by drawing the free molecules together, and followed each saddle down on both sides. Isomers of one complex are taken to interconvert freely.", "structures": "The lowest few forms of each molecule and the lowest path's saddles were relaxed in ωB97X-D3(BJ), in def2-TZVP with def2-SVP on C and H. So were that path's intermediates, and the reactants' complex and the deepest one where the potential binds them by over 34 kJ/mol, in one whole spin. That functional also gave the harmonic vibrations (by finite differences), the dipoles, the Mayer bond orders and the Hirshfeld charges, whose free atoms are spherical, spin-restricted Hartree–Fock ones.", "energies": "Single points on those structures in def2-TZVPD, with no counterpoise correction. ωB97M-V is the main method, and each molecule has the spin that is lowest in it. Open shells are unrestricted, and so is a singlet saddle, pair's complex or molecule with a partly filled d shell, where ωB97X-D3(BJ) finds that lower. Those states were tested for stability only in that functional, from which the others start. The d⁰ molecules of Cr, Ru and Os were tested too, unless a doubt says otherwise, but are taken as open shells only where all four functionals prefer that by 8 kJ/mol or more, since exact exchange favours it. Other singlet molecules are restricted and untested. r²SCAN has no exact exchange, and usually puts barriers too low. Spin–orbit coupling is left out, but for the levels of free O, OH and halogen atoms, which are from separate first-order PBE0 runs in our DFT code.", "CCSD(T)": "On restricted Hartree–Fock orbitals with a frozen core, in def2-TZVPP, plus MP2's change on going to def2-QZVPP. It isn't extrapolated to a complete basis. Transition metals' outer s and p shells, and the d shells of Ga to Br and In to I, are correlated in these valence bases with no counterpoise correction, which overbinds their saddles and complexes (by up to 26 kJ/mol, or 39%, in a few tests in MP2).", "thermal_terms": "Ideal gases at 1 bar, of rigid rotors with unscaled harmonic vibrations, each in one conformer. The entropy of modes under about 100 cm⁻¹ is damped by Grimme's formula. All the methods share these terms.", "rates": "Transition-state theory from the free reactants over each saddle, with Eckart's tunnelling. That is in series with their meeting, as hard spheres 5 Å across, and with the products' parting, by detailed balance with such a meeting (or for a single product, with its falling apart at kT/h). They're forward rates, in the limit of high pressure, with any complex in a steady state. An error of 10 kJ/mol changes one eightfold at 300 °C. The shared entropies' error can be tenfold too, and isn't in the spread."}, "known_errors": ["Against measurements on small molecules, ωB97M-V missed three of our five marks. Its reaction enthalpies are off by 7 kJ/mol on average (8%) in 27 cases with no transition metal, which passed, and by 20 (24%) in 14 with one, which missed. Its 16 rates of abstraction are off threefold on average, which passed. Its 12 other rates are off twentyfold, and their changes between like cases by 106%, which missed. The worst are its only two of transition metals: Ti(NMe2)4 with NH3 is ten million times too slow, for no known reason, and Fe(CO)4 with H2, which changes spin, 20,000 times too fast. Its 20 activation energies are off by 7 kJ/mol (42%), which missed. In that order CCSD(T), which lacks that Ti case, is off by 6%, 16%, elevenfold, eightfold and 21%. Four more cases have no calculated rate. Nearly all the rates are of silanes and germanes, and none is of Mo, W, Ru, Rh or Ir, nor of an exchange between centres, a silylation, an addition to an oxo or a transfer of O.", "In 47 random cases with a rate, most of them small, a separate search from other random starts gave one over ten times higher in 1 (2%), by 300,000 times, and over ten times lower in 2.", "DFT refines only the potential's lowest saddle for a stage, unless that fails. "], "molecules": {"Sn(CH3)2I2": {"spin": "singlet", "reacting_bonds": ["Sn–C 2.11 Å, order 1.07"], "charges_e": ["Sn +0.43"], "dipole_D": 3.06, "symmetry_number": 2}, "HI": {"spin": "singlet", "reacting_bonds": ["H–I 1.61 Å, order 0.99"], "dipole_D": 0.51, "symmetry_number": 1}, "Sn(CH3)I3": {"spin": "singlet", "reacting_bonds": ["Sn–I 2.63 Å, order 1.05"], "charges_e": ["Sn +0.36"], "dipole_D": 2.2, "symmetry_number": 3}, "CH4": {"spin": "singlet", "reacting_bonds": ["H–C 1.10 Å, order 1.00"], "dipole_D": 0.0, "symmetry_number": 12}}, "reaction_enthalpy_at_298_K_kJ_mol": {"ωB97M-V": -111.5, "PW6B95-D3(BJ)": -122.6, "PBE0-D3(BJ)": -117.9, "r²SCAN-D4": -118.1, "CCSD(T)": -112.5, "range": "11.1 kJ/mol, 10% of their mean size", "signs": "agree"}, "of_which_zero_point_kJ_mol": 9.7, "reaction_entropy_at_298_K_J_mol_K": -19.3, "ωB97M-V_reaction_free_energy_at_1_bar_kJ_mol": {"100 °C": -104.0, "200 °C": -101.5, "300 °C": -98.8, "400 °C": -95.8}, "paths": [{"whole_spin": "singlet", "tries": 192, "path": "The lowest found. A lower one may exist.", "stages": [{"saddle_between": "the reactants' complex and the products' complex, by descents in DFT", "imaginary_mode_cm-1": "1185i", "enthalpy_over_the_free_reactants_at_298_K_kJ_mol": {"ωB97M-V": 117.6, "PW6B95-D3(BJ)": 105.0, "PBE0-D3(BJ)": 94.6, "r²SCAN-D4": 94.0, "CCSD(T)": 115.4, "range": "23.6 kJ/mol, 22% of their mean size", "signs": "agree"}, "of_which_zero_point_kJ_mol": 0.9, "entropy_at_298_K_J_mol_K": -150.2, "parting": ["Sn–C 2.29 Å, order 0.70", "H–I 1.95 Å, order 0.49"], "forming": ["Sn–I 3.23 Å, order 0.35", "H–C 1.39 Å, order 0.36"], "charge_on_the_first_reactants_atoms_e": 0.22, "structure_Å": "Sn 0.00 0.00 0.00; C -1.03 1.32 1.55; H -0.53 0.85 2.41; H -2.05 0.92 1.42; H -1.14 2.39 1.81; C -0.84 -0.07 -1.93; H -1.16 -1.10 -2.12; H -0.08 0.26 -2.65; H -1.69 0.62 -1.96; I 2.56 -0.04 0.51; I -0.89 -2.22 1.19; I 0.42 3.08 -0.89; H -0.41 2.02 0.53"}]}], "rates": {"°C": [100, 200, 300, 400], "log10_rate_constant_cm3_per_molecule_and_s": {"ωB97M-V": [-30.3, -26.9, -24.6, -22.9], "PW6B95-D3(BJ)": [-28.5, -25.5, -23.4, -21.9], "PBE0-D3(BJ)": [-27.1, -24.3, -22.5, -21.1], "r²SCAN-D4": [-27.0, -24.3, -22.4, -21.1], "CCSD(T)": [-30.0, -26.6, -24.4, -22.8], "range": [3.3, 2.6, 2.2, 1.8]}, "ωB97M-V_log10_chance_per_collision": [-20.7, -17.3, -15.0, -13.4], "ωB97M-V_limited_at_300_°C_by": "a saddle", "ωB97M-V_tunnelling_factor_at_the_highest_saddle": [2.9, 1.8, 1.5, 1.3]}, "run_times": ["search over shapes, conformers and spins, with the learned potential OrbMol-v2, 4 runs (2 to 11 atoms): 7 to 27 s each on 4 vCPUs (AMD EPYC, Intel Xeon).", "ωB97X-D3(BJ) relaxations and vibrations, and single points in four functionals, in PySCF, 2 runs (8 to 11 atoms): 397 to 671 s each on 8 vCPUs (AMD EPYC, Intel Xeon).", "ωB97X-D3(BJ) relaxations and vibrations, and single points in four functionals, in PySCF, 2 runs (2 to 5 atoms): 11 to 15 s each on 4 vCPUs (AMD EPYC).", "search for a reaction's path, with the learned potential OrbMol-v2, 2 runs (13 atoms): 159 to 533 s each on 16 vCPUs (AMD EPYC, Intel Xeon).", "ωB97X-D3(BJ) saddle search and vibrations, and single points in four functionals, in PySCF (13 atoms): 3,772 s on 8 vCPUs (AMD EPYC).", "CCSD(T) in a triple-zeta basis, and MP2 in that and a quadruple-zeta one, in PySCF (13 atoms): 4,062 s on 32 vCPUs (Intel Xeon).", "CCSD(T) in a triple-zeta basis, and MP2 in that and a quadruple-zeta one, in PySCF, 2 runs (8 to 11 atoms): 888 to 2,363 s each on 16 vCPUs (AMD EPYC).", "CCSD(T) in a triple-zeta basis, and MP2 in that and a quadruple-zeta one, in PySCF, 2 runs (2 to 5 atoms): 5 to 7 s each on 4 vCPUs (AMD EPYC)."]}